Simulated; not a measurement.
{"formula": "LaIr6Ge4", "space_group": "P-6m2", "property": "plasma frequency and Fermi velocity", "method": {"name": "r²SCAN", "program": "The DFT code and BoltzTraP2 26.3.1", "known_error": "In our tests on 28 metals, its plasma frequencies missed the measured ones by 13% in the median and were mostly too high, most of all in the magnets Fe and FeSn, at 1.7 and 2.6 times the measured."}, "notes": ["BoltzTraP2 interpolated the bands from 629 irreducible k-points. The sums over the Fermi surface are at 300 K, without spin–orbit coupling. The plasma frequency is Drude's, unscreened. All electrons are taken to have one mean free path λ, which isn't calculated. Correlations that make electrons heavier are left out."], "values": {"plasma_frequency_eV": 2.54, "rms_fermi_velocity_1e5_m_per_s": 3.43, "resistivity_times_mean_free_path_1e-16_ohm_m2": 30.7, "lowest_plasma_frequency_eV": 2.27, "highest_plasma_frequency_eV": 3.02, "resistivity_times_mean_free_path_along_best_axis_1e-16_ohm_m2": 24.8, "resistivity_times_mean_free_path_along_worst_axis_1e-16_ohm_m2": 34.9}, "structure": {"cell": {"a": 7.181, "c": 3.939}, "sites": [["La", "1a", 0, 0, 0], ["Ir", "3j", 0.5333, 0.4667, 0], ["Ir", "3k", 0.2009, 0.7991, 0.5], ["Ge", "1c", "1/3", "2/3", 0], ["Ge", "3k", 0.8033, 0.1967, 0.5]], "relaxed_in": "r²SCAN", "starting_structure": "a guess, made by putting other elements into another crystal's structure, and relaxing or resizing it with learned potentials"}, "ground_state": {"method": "r²SCAN", "program": "dft", "energy_above_hull_meV_per_atom": 0, "magnetic_order": "none"}, "notes_on_the_results": {"notes": ["The plasma frequency is 2.27 eV in the ab plane and 3.02 along c, with a root mean square of 2.54. On their own k-mesh, these sums have 0.34 states per eV and atom at the Fermi level.", "The resistivity times λ is 34.9 × 10⁻¹⁶ Ω m² in the ab plane and 24.8 along c, with a harmonic mean of 30.7."]}, "run_times": {"this_property": ["r²SCAN single point with band energies (11 atoms, 360 k-points, bands at 56 k-points): 33 s on 4 vCPUs (AMD EPYC).", "r²SCAN single point with band energies, 6 runs (11 atoms, 360 k-points): from 16 s (bands at 108 k-points) to 41 s (bands at 629 k-points) on 16 vCPUs (AMD EPYC), summing to 2.6 min.", "BoltzTraP2, band interpolation and Boltzmann transport, 4 runs (11 atoms, 6 bands): from 4 s (108 irreducible k-points) to 6 s (629 irreducible k-points) on 4 vCPUs (AMD EPYC), summing to 20 s.", "Together these used 45 vCPU-minutes."]}}